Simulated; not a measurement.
{"material": "R-3m SrSn₂As₂(0001) on I-42m Cu₂WS₄(001)", "family": "metals on semiconductors and insulators", "design": {"substrate": "Cu2WS4", "film": "SrSn2As2", "fit": 1}, "method": "One abrupt interface between two stoichiometric slabs in vacuum, at 0 K, with the film strained to the substrate. Indices are on the axes of each space group's standard setting. Each crystal was relaxed beforehand in r²SCAN+rVV10 in VASP. The learned potential PET-MAD ranked its faces and endings, and with D3 chose the arrangement, and but for magnetic metals and some other magnets set the film's thinning and inner displacements and each slab's far face, which DFT holds as they are. r²SCAN+rVV10 in our DFT code (PAW, 480 eV, dipole correction) relaxed up to 6 Å on each side of the interface, and the same atoms of each slab alone, for up to three pairs of endings. The values are those of the pair with the highest work of separation less the cost of its two cuts, which is the potential's less what the bare slabs gain in DFT. Band edges are those of the unstrained bulk crystals in HSE06, plus any spin–orbit shift from r²SCAN in VASP, lined up by the atoms' potentials in each slab's middle, and followed to the interface along any field there.", "check_against_measurements": {"summary": "The barriers were compared with published measurements on 249 pairs, whatever face was measured and with a pair's two barriers related by its measured gap, and were 0.45 eV off for electrons and 0.53 for holes (root mean square), with the largest misses on wide gaps. Their differences between two substrates under one metal beat predicting none, though for electrons only narrowly without the gaps of over 5 eV, but those between two metals on one substrate didn't: they were 0.44 eV off against 0.38, though 70% of those measured at 0.2 eV or more had the right sign. The works were compared with those of 62 pairs, mostly from liquid drops on ceramics or glass and then raised by 28% (the median by which the solid metals' calculated surface energies exceed their liquids' measured surface tensions), and were 0.76 J/m² too high on average, most of all on nitrides, SiC and diamond, and their differences were worse than predicting none (1.04 against 0.54 J/m²). The dipole is unchecked. Where two metals' barriers were calculated to differ by 0.65 eV or more, the measured difference was typically a third of that, so a ranking of metals is the calculation's, and may not hold in real contacts. The 25 electron barriers that were calculated at 0.6 eV or less, with 1.5 eV or more for holes, were 0.5 eV too low on average. About a fifth of the library was added after this comparison: most of its magnets, ordered alloys and semimetals, every crystal of over 24 atoms, and those with Pr, Nd or a noble gas. Eleven electron barriers with those metals, seven of them Cr's, were then 0.77 eV off, or 0.43 without Cr on BN, which was 2.2 eV too low. Three more were stopped unfinished.", "properties": {"electron barrier": {"bar": "missed, with an error in a change of substrate of 0.63 eV, against a bar of 0.40 and 1.31 for predicting no change", "least_change_taken_as_resolved": "0.65 eV"}, "hole barrier": {"bar": "missed, with an error in a change of substrate of 0.80 eV, against a bar of 0.40 and 1.71 for predicting no change", "least_change_taken_as_resolved": "0.8 eV"}}, "failed": {"a barrier's change between two metals on one substrate": "an error of 0.44 eV, against a bar of 0.40 and 0.38 for predicting no change", "work of separation": "an error in a change of 1.04 J/m², against a bar of 0.45 and 0.54 for predicting no change"}}, "known_limit": "Against measurements of liquid metals on crystals with a gap, this method's works of separation did worse than predicting no change. They are those of ideal, clean faces, and can be many times the measured ones, above all on diamond, SiC and nitrides. Our DFT code often warns that a k-mesh, which is shifted off Γ, lacks the crystal's symmetry. For 107 bulk crystals with that warning, the HSE06 gaps were within 0.1 eV of VASP's. Its effect on the slabs is untested.", "warnings": ["Nothing tests how far the two crystals would react in time, or whether this interface could be grown. Other faces, endings or oxygen contents can give very different values."], "caution": "Some of these results are doubtful; see the notes after them.", "substrate": {"formula": "Cu2WS4", "space_group": "I-42m", "lattice_lengths_A": [5.397, 5.397, 10.104], "face": "(001)", "cells_in_the_ending": 1, "outer_planes_before_relaxing": "S₂, Cu₂W at 1.3 Å, S₂ at 2.6 Å", "on_the_relaxed_bare_face": "each element's outermost atom lies at a depth of 0.0 Å for S, 1.3 Å for W and 1.3 Å for Cu", "hse06_gap_eV": 2.3, "r2scan_rvv10_gap_without_spin_orbit_coupling_eV": 1.61, "spin_orbit_coupling_included": true, "bare_ionisation_energy_eV": 6.33, "bare_electron_affinity_eV": 4.02}, "film": {"formula": "SrSn2As2", "space_group": "R-3m", "lattice_lengths_A": [4.23, 4.23, 26.685], "face": "(0001)", "cells_in_the_ending": 1, "outer_planes_before_relaxing": "Sn, As at 1.4 Å", "on_the_relaxed_bare_face": "each element's outermost atom lies at a depth of 0.0 Å for Sn, 1.4 Å for As and 3.3 Å for Sr", "note": "The lattice lengths are the unstrained crystal's, and the bare levels the strained film's.", "bare_work_function_eV": 3.85}, "fit": "9 cells of SrSn₂As₂(0001) on 5 of Cu₂WS₄(001), with [10-10] along [110], in 145.7 Å² and 230 atoms; the film is strained by +4.2% and +0.3% in the plane and −2.2% along its normal", "values": {"electron_barrier_eV": 0.25, "hole_barrier_eV": 2.06, "work_of_separation_J_per_m2": 0.31, "shortest_distance_across_A": 3.41, "interface_dipole_eV": -0.42}, "standard_errors": {"electron_barrier_eV": 0.16, "hole_barrier_eV": 0.16, "interface_dipole_eV": 0.16}, "definitions": {"electron_barrier_eV": "The substrate's conduction edge less the Fermi level.", "hole_barrier_eV": "The Fermi level less the substrate's valence edge.", "work_of_separation_J_per_m2": "The energy to part the interface into two relaxed slabs, with the film still strained.", "shortest_distance_across_A": "The shortest distance between an atom of the substrate and one of the film.", "interface_dipole_eV": "How far joining raises the film's levels against the substrate's, from where a common vacuum level puts them.", "standard_errors": "Rough allowances for tied endings, a field in a slab, charge in r²SCAN's bands or a semimetal's gap on the k-mesh. They aren't statistical, and leave out the method's own error."}, "search": ["the learned potential PET-MAD, with D3's dispersion, relaxed 32 placings, and has a work of separation of 0.40 J/m² for this one", "Cu₂WS₄ ends, before relaxing and in one cell of its face, in S₂, Cu₂W at 1.3 Å, S₂ at 2.6 Å", "SrSn₂As₂ ends, before relaxing and in one cell of its face, in Sn, As at 1.4 Å"], "other_endings": [], "bonding": "shortest distance across 3.41 Å (Sn–S, the film's atom first); contacts within 1.17 times their covalent radii and 0.7 Å of both atoms' shortest: none", "structure": {"cell_A": [[5.397, 5.397, 0.0], [-16.192, 10.795, 0.0], [0.0, 0.0, 50.4]], "symbols": "S S Cu Cu W S S S S Cu Cu W S S S S Cu Cu W S S S S Cu Cu W S S S S Cu Cu W S S S S Cu Cu W S S S S Cu Cu W S S S S Cu Cu W S S S S Cu Cu W S S S S Cu Cu W S S S S Cu Cu W S S S S Cu Cu W S S S S Cu Cu W S S S S Cu Cu W S S S S Cu Cu W S S S S Cu Cu W S S S S Cu Cu W S S S S Cu Cu W S S S S Cu Cu W S S S S Cu Cu W S S Sn As Sr As Sn Sn As Sr As Sn Sn As Sr As Sn Sn As Sr As Sn Sn As Sr As Sn Sn As Sr As Sn Sn As Sr As Sn Sn As Sr As Sn Sn As Sr As Sn Sn As Sr As Sn Sn As Sr As Sn Sn As Sr As Sn Sn As Sr As Sn Sn As Sr As Sn Sn As Sr As Sn Sn As Sr As Sn Sn As Sr As Sn Sn As Sr As Sn", "substrate_atoms": 140, "positions_from_the_learned_potential_A": [[-12.2, 9.38, 7.29], [-9.39, 12.2, 7.29], [-10.79, 13.49, 8.59], [-8.1, 10.8, 8.59], [-8.1, 13.49, 8.58], [-9.39, 14.78, 9.87], [-6.81, 12.2, 9.88], [-9.51, 12.08, 12.41], [-12.08, 9.51, 12.41], [-8.1, 10.79, 13.7], [-10.79, 13.49, 13.7], [-10.79, 10.79, 13.7], [-6.69, 12.08, 14.98], [-9.51, 14.9, 14.98], [-12.21, 9.38, 17.46], [-9.38, 12.21, 17.46], [-10.79, 13.49, 18.75], [-8.1, 10.79, 18.75], [-8.1, 13.49, 18.75], [-9.38, 14.78, 20.04], [-6.81, 12.21, 20.04], [-9.49, 12.07, 22.56], [-12.07, 9.51, 22.54], [-8.09, 10.79, 23.86], [-10.79, 13.5, 23.81], [-10.79, 10.8, 23.84], [-6.67, 12.09, 25.15], [-9.49, 14.89, 25.11], [-1.41, 9.38, 7.29], [-3.99, 6.81, 7.29], [-5.4, 8.09, 8.59], [-2.7, 5.4, 8.59], [-2.7, 8.1, 8.58], [-3.99, 9.38, 9.87], [-1.42, 6.81, 9.88], [-4.11, 6.69, 12.41], [-1.29, 9.51, 12.41], [-2.7, 5.4, 13.7], [-5.4, 8.1, 13.7], [-5.4, 5.4, 13.7], [-1.29, 6.69, 14.98], [-4.11, 9.51, 14.98], [-1.41, 9.38, 17.46], [-3.99, 6.81, 17.46], [-5.4, 8.1, 18.75], [-2.7, 5.4, 18.75], [-2.7, 8.1, 18.75], [-3.99, 9.38, 20.04], [-1.41, 6.81, 20.04], [-4.11, 6.69, 22.58], [-1.27, 9.52, 22.55], [-2.7, 5.39, 23.86], [-5.4, 8.1, 23.86], [-5.39, 5.4, 23.86], [-1.28, 6.71, 25.12], [-4.09, 9.52, 25.13], [-6.81, 9.38, 7.29], [-9.39, 6.81, 7.29], [-10.79, 8.09, 8.59], [-2.7, 10.8, 8.59], [-8.1, 8.1, 8.58], [-9.39, 9.38, 9.87], [-6.81, 6.81, 9.88], [-9.51, 6.69, 12.41], [-6.69, 9.51, 12.41], [-8.1, 5.4, 13.7], [-10.79, 8.1, 13.7], [-5.4, 10.79, 13.7], [-6.69, 6.69, 14.98], [-9.51, 9.51, 14.98], [-6.81, 9.38, 17.46], [-9.38, 6.81, 17.46], [-10.79, 8.1, 18.75], [-8.1, 5.4, 18.75], [-8.1, 8.1, 18.75], [-9.38, 9.38, 20.04], [-6.81, 6.81, 20.04], [-9.51, 6.69, 22.54], [-6.69, 9.5, 22.57], [-8.09, 5.41, 23.81], [-10.78, 8.1, 23.83], [-5.39, 10.8, 23.84], [-6.7, 6.69, 25.16], [-9.52, 9.51, 25.16], [-12.2, 14.78, 7.29], [1.41, 1.41, 7.29], [0.0, 2.69, 8.59], [-13.5, 10.8, 8.59], [2.7, 2.7, 8.58], [1.41, 3.98, 9.87], [-12.21, 12.2, 9.88], [1.29, 1.29, 12.41], [4.11, 4.11, 12.41], [-13.49, 10.79, 13.7], [0.0, 2.7, 13.7], [0.0, 0.0, 13.7], [-12.08, 12.08, 14.98], [1.29, 4.11, 14.98], [3.99, 3.99, 17.46], [1.41, 1.41, 17.46], [-0.0, 2.7, 18.75], [-13.49, 10.79, 18.75], [2.7, 2.7, 18.75], [1.41, 3.99, 20.04], [-12.21, 12.21, 20.04], [1.28, 1.3, 22.55], [4.11, 4.12, 22.54], [-13.49, 10.8, 23.81], [0.0, 2.7, 23.85], [-16.19, 10.79, 23.84], [-12.1, 12.1, 25.11], [1.29, 4.12, 25.15], [-1.41, 3.99, 7.29], [1.41, 6.81, 7.29], [0.0, 8.09, 8.59], [2.7, 5.4, 8.59], [-2.7, 2.7, 8.58], [-3.99, 3.98, 9.87], [-1.42, 1.41, 9.88], [1.29, 6.69, 12.41], [-1.29, 4.11, 12.41], [2.7, 5.4, 13.7], [0.0, 8.1, 13.7], [-0.0, 5.4, 13.7], [-1.29, 1.29, 14.98], [-4.11, 4.11, 14.98], [-1.41, 3.99, 17.46], [1.41, 6.81, 17.46], [0.0, 8.1, 18.75], [2.7, 5.4, 18.75], [-2.7, 2.7, 18.75], [-3.99, 3.99, 20.04], [-1.41, 1.41, 20.04], [1.3, 6.68, 22.54], [-1.29, 4.1, 22.57], [2.71, 5.4, 23.83], [0.02, 8.1, 23.81], [0.0, 5.4, 23.83], [-1.28, 1.28, 25.16], [-4.11, 4.09, 25.15], [1.6, 6.33, 43.11], [-0.19, 4.53, 41.76], [-0.78, 6.94, 39.86], [1.63, 6.35, 37.93], [-4.38, 3.34, 36.6], [-0.76, 6.96, 34.42], [1.63, 6.36, 33.1], [-0.16, 4.58, 31.14], [-0.74, 7.0, 29.27], [1.65, 6.39, 27.87], [-1.4, 9.33, 43.11], [-3.19, 7.53, 41.76], [-3.78, 9.94, 39.86], [-1.37, 9.35, 37.93], [-7.38, 6.34, 36.6], [-3.76, 9.96, 34.42], [-1.36, 9.36, 33.1], [-3.15, 7.58, 31.14], [-3.73, 10.0, 29.27], [-1.35, 9.39, 27.87], [-2.6, 5.13, 43.11], [-4.39, 3.33, 41.76], [-4.98, 5.74, 39.86], [-2.57, 5.15, 37.93], [-3.18, 7.54, 36.6], [-4.96, 5.76, 34.42], [-2.56, 5.16, 33.1], [-4.35, 3.38, 31.13], [-4.95, 5.78, 29.23], [-2.53, 5.21, 27.89], [-9.79, 6.93, 43.11], [-6.19, 10.53, 41.76], [-6.78, 12.94, 39.86], [-9.77, 6.95, 37.93], [-10.38, 9.34, 36.6], [-6.76, 12.96, 34.42], [-9.76, 6.96, 33.1], [-6.15, 10.57, 31.14], [-6.72, 12.98, 29.27], [-9.74, 6.98, 27.87], [-5.59, 8.13, 43.11], [-7.39, 6.33, 41.76], [-7.98, 8.74, 39.86], [-5.57, 8.15, 37.93], [-6.18, 10.54, 36.6], [-7.96, 8.76, 34.42], [-5.56, 8.16, 33.1], [-7.35, 6.38, 31.13], [-7.94, 8.8, 29.23], [-5.52, 8.2, 27.89], [-12.79, 9.92, 43.11], [-9.19, 13.53, 41.76], [-15.18, 10.54, 39.86], [-12.77, 9.95, 37.93], [-13.37, 12.34, 36.6], [-15.15, 10.56, 34.42], [-12.76, 9.96, 33.1], [-9.15, 13.57, 31.13], [-15.13, 10.57, 29.24], [-12.73, 9.97, 27.88], [-8.59, 11.12, 43.11], [-10.39, 9.33, 41.76], [-10.98, 11.74, 39.86], [-8.57, 11.15, 37.93], [-9.18, 13.54, 36.6], [-10.95, 11.76, 34.42], [-8.56, 11.16, 33.1], [-10.35, 9.38, 31.13], [-10.95, 11.79, 29.24], [-8.54, 11.2, 27.88], [0.4, 2.13, 43.11], [4.0, 5.73, 41.76], [-1.98, 2.74, 39.86], [0.43, 2.15, 37.93], [-0.18, 4.54, 36.6], [-1.96, 2.77, 34.42], [0.43, 2.16, 33.1], [4.05, 5.78, 31.13], [-1.93, 2.79, 29.23], [0.47, 2.19, 27.88], [-11.59, 14.12, 43.11], [-13.39, 12.33, 41.76], [2.22, 3.94, 39.86], [-11.57, 14.15, 37.93], [4.02, 5.74, 36.6], [2.24, 3.97, 34.42], [-11.56, 14.16, 33.1], [-13.35, 12.38, 31.13], [2.25, 4.01, 29.26], [-11.55, 14.2, 27.88]], "relaxed_positions_A": [[-12.2, 9.38, 7.29], [-9.39, 12.2, 7.29], [-10.79, 13.49, 8.59], [-8.1, 10.8, 8.59], [-8.1, 13.49, 8.58], [-9.39, 14.78, 9.87], [-6.81, 12.2, 9.88], [-9.51, 12.08, 12.41], [-12.08, 9.51, 12.41], [-8.1, 10.79, 13.7], [-10.79, 13.49, 13.7], [-10.79, 10.79, 13.7], [-6.69, 12.08, 14.98], [-9.51, 14.9, 14.98], [-12.21, 9.38, 17.46], [-9.38, 12.21, 17.46], [-10.79, 13.49, 18.75], [-8.1, 10.79, 18.75], [-8.1, 13.49, 18.75], [-9.38, 14.78, 20.04], [-6.81, 12.21, 20.04], [-9.5, 12.07, 22.53], [-12.09, 9.5, 22.51], [-8.1, 10.78, 23.83], [-10.8, 13.48, 23.79], [-10.8, 10.79, 23.8], [-6.68, 12.08, 25.11], [-9.51, 14.89, 25.09], [-1.41, 9.38, 7.29], [-3.99, 6.81, 7.29], [-5.4, 8.09, 8.59], [-2.7, 5.4, 8.59], [-2.7, 8.1, 8.58], [-3.99, 9.38, 9.87], [-1.42, 6.81, 9.88], [-4.11, 6.69, 12.41], [-1.29, 9.51, 12.41], [-2.7, 5.4, 13.7], [-5.4, 8.1, 13.7], [-5.4, 5.4, 13.7], [-1.29, 6.69, 14.98], [-4.11, 9.51, 14.98], [-1.41, 9.38, 17.46], [-3.99, 6.81, 17.46], [-5.4, 8.1, 18.75], [-2.7, 5.4, 18.75], [-2.7, 8.1, 18.75], [-3.99, 9.38, 20.04], [-1.41, 6.81, 20.04], [-4.11, 6.68, 22.55], [-1.29, 9.5, 22.51], [-2.7, 5.38, 23.83], [-5.41, 8.09, 23.83], [-5.41, 5.39, 23.82], [-1.28, 6.69, 25.1], [-4.11, 9.51, 25.1], [-6.81, 9.38, 7.29], [-9.39, 6.81, 7.29], [-10.79, 8.09, 8.59], [-2.7, 10.8, 8.59], [-8.1, 8.1, 8.58], [-9.39, 9.38, 9.87], [-6.81, 6.81, 9.88], [-9.51, 6.69, 12.41], [-6.69, 9.51, 12.41], [-8.1, 5.4, 13.7], [-10.79, 8.1, 13.7], [-5.4, 10.79, 13.7], [-6.69, 6.69, 14.98], [-9.51, 9.51, 14.98], [-6.81, 9.38, 17.46], [-9.38, 6.81, 17.46], [-10.79, 8.1, 18.75], [-8.1, 5.4, 18.75], [-8.1, 8.1, 18.75], [-9.38, 9.38, 20.04], [-6.81, 6.81, 20.04], [-9.51, 6.69, 22.51], [-6.69, 9.5, 22.53], [-8.1, 5.4, 23.79], [-10.8, 8.09, 23.81], [-5.39, 10.8, 23.8], [-6.7, 6.67, 25.12], [-9.53, 9.5, 25.13], [-12.2, 14.78, 7.29], [1.41, 1.41, 7.29], [0.0, 2.69, 8.59], [-13.5, 10.8, 8.59], [2.7, 2.7, 8.58], [1.41, 3.98, 9.87], [-12.21, 12.2, 9.88], [1.29, 1.29, 12.41], [4.11, 4.11, 12.41], [-13.49, 10.79, 13.7], [0.0, 2.7, 13.7], [0.0, 0.0, 13.7], [-12.08, 12.08, 14.98], [1.29, 4.11, 14.98], [3.99, 3.99, 17.46], [1.41, 1.41, 17.46], [0.0, 2.7, 18.75], [-13.49, 10.79, 18.75], [2.7, 2.7, 18.75], [1.41, 3.99, 20.04], [-12.21, 12.21, 20.04], [1.28, 1.3, 22.52], [4.1, 4.1, 22.51], [-13.5, 10.79, 23.79], [-0.01, 2.69, 23.83], [-16.2, 10.79, 23.8], [-12.1, 12.08, 25.09], [1.28, 4.11, 25.11], [-1.41, 3.99, 7.29], [1.41, 6.81, 7.29], [0.0, 8.09, 8.59], [2.7, 5.4, 8.59], [-2.7, 2.7, 8.58], [-3.99, 3.98, 9.87], [-1.42, 1.41, 9.88], [1.29, 6.69, 12.41], [-1.29, 4.11, 12.41], [2.7, 5.4, 13.7], [0.0, 8.1, 13.7], [0.0, 5.4, 13.7], [-1.29, 1.29, 14.98], [-4.11, 4.11, 14.98], [-1.41, 3.99, 17.46], [1.41, 6.81, 17.46], [0.0, 8.1, 18.75], [2.7, 5.4, 18.75], [-2.7, 2.7, 18.75], [-3.99, 3.99, 20.04], [-1.41, 1.41, 20.04], [1.3, 6.68, 22.51], [-1.3, 4.1, 22.53], [2.7, 5.39, 23.81], [0.0, 8.09, 23.79], [0.0, 5.4, 23.8], [-1.29, 1.26, 25.12], [-4.12, 4.09, 25.12], [1.61, 6.34, 43.15], [-0.19, 4.55, 41.8], [-0.78, 6.95, 39.9], [1.63, 6.36, 37.97], [-4.37, 3.36, 36.65], [-0.75, 6.98, 34.46], [1.64, 6.37, 33.14], [-0.15, 4.59, 31.2], [-0.73, 7.01, 29.28], [1.65, 6.41, 27.88], [-1.39, 9.34, 43.15], [-3.19, 7.54, 41.8], [-3.78, 9.95, 39.9], [-1.37, 9.36, 37.97], [-7.37, 6.35, 36.65], [-3.75, 9.97, 34.46], [-1.36, 9.37, 33.14], [-3.14, 7.59, 31.2], [-3.72, 10.01, 29.28], [-1.33, 9.4, 27.88], [-2.59, 5.14, 43.15], [-4.39, 3.35, 41.8], [-4.98, 5.75, 39.9], [-2.57, 5.16, 37.97], [-3.18, 7.55, 36.65], [-4.95, 5.78, 34.46], [-2.56, 5.17, 33.14], [-4.34, 3.39, 31.2], [-4.93, 5.8, 29.25], [-2.51, 5.21, 27.93], [-9.79, 6.94, 43.15], [-6.19, 10.54, 41.8], [-6.77, 12.95, 39.9], [-9.76, 6.96, 37.97], [-10.37, 9.35, 36.65], [-6.75, 12.97, 34.46], [-9.76, 6.97, 33.14], [-6.14, 10.58, 31.2], [-6.71, 12.99, 29.27], [-9.72, 6.98, 27.88], [-5.59, 8.14, 43.15], [-7.39, 6.34, 41.8], [-7.97, 8.75, 39.9], [-5.56, 8.16, 37.97], [-6.17, 10.55, 36.65], [-7.95, 8.77, 34.46], [-5.56, 8.17, 33.14], [-7.34, 6.39, 31.2], [-7.94, 8.81, 29.25], [-5.52, 8.22, 27.93], [-12.79, 9.94, 43.15], [-9.18, 13.54, 41.8], [-15.17, 10.55, 39.9], [-12.76, 9.96, 37.97], [-13.37, 12.35, 36.65], [-15.15, 10.57, 34.46], [-12.75, 9.97, 33.14], [-9.14, 13.58, 31.2], [-15.11, 10.59, 29.26], [-12.7, 9.98, 27.89], [-8.59, 11.14, 43.15], [-10.38, 9.34, 41.8], [-10.97, 11.75, 39.9], [-8.56, 11.16, 37.97], [-9.17, 13.55, 36.65], [-10.95, 11.77, 34.46], [-8.56, 11.17, 33.14], [-10.34, 9.39, 31.2], [-10.94, 11.81, 29.26], [-8.54, 11.22, 27.92], [0.41, 2.14, 43.15], [4.01, 5.74, 41.8], [-1.98, 2.76, 39.9], [0.43, 2.16, 37.97], [-0.18, 4.56, 36.65], [-1.95, 2.78, 34.46], [0.44, 2.17, 33.14], [4.06, 5.79, 31.2], [-1.92, 2.79, 29.25], [0.49, 2.19, 27.91], [-11.59, 14.13, 43.15], [-13.38, 12.34, 41.8], [2.22, 3.96, 39.9], [-11.56, 14.16, 37.97], [4.02, 5.75, 36.65], [2.24, 3.98, 34.46], [-11.56, 14.17, 33.14], [-13.34, 12.39, 31.2], [2.26, 4.02, 29.27], [-11.54, 14.22, 27.9]], "largest_force_eV_per_A": 0.034}, "notes_on_the_results": {"warnings": ["SrSn₂As₂ has few states at its Fermi level, which its faces, strain or doping can therefore move, and it's calculated without spin–orbit coupling. On this k-mesh its slab shows a gap of 0.32 eV, within which that level is unsure, and the standard errors allow half of it."]}, "run_times": ["structure search with the learned potential PET-MAD and D3 (230 atoms): 206 s on 16 vCPUs (AMD EPYC).", "r²SCAN+rVV10 potentials and edges of a bulk crystal in our DFT code (7 atoms): 9 s on 16 vCPUs (AMD EPYC).", "HSE06 band edges of a bulk crystal in our DFT code (7 atoms): 12 s on 16 vCPUs (AMD EPYC).", "r²SCAN+rVV10 relaxation of a slab in our DFT code, 3 runs (90 to 230 atoms): 192 to 1,570 s each on 16 vCPUs (Intel Xeon).", "r²SCAN+rVV10 single point of a slab in our DFT code (230 atoms): 721 s on 60 vCPUs (AMD EPYC).", "r²SCAN+rVV10 single point of a slab in our DFT code, 2 runs (90 to 140 atoms): 286 to 312 s each on 16 vCPUs (Intel Xeon)."]}